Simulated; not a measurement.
{"formula": "Sr2CmRuO6", "space_group": "P2_1/c", "property": "magnetic ground state among collinear orders", "method": {"name": "r²SCAN", "program": "dft", "known_error": "On compounds of Ce, Yb and the actinides in our tests, it told rightly whether a magnet has a net moment or is an antiferromagnet in 29 of 41, and gave moments to 30 of 43 that have no magnetic order."}, "notes": ["The moments are spins alone, and a site's is that within a sphere whose radius is about 0.4 of its atom's shortest bond. That holds only a third to three quarters of a 4d or 5d ion's spin.", "A label such as O1 counts that element's sites, in the structure's order.", "The values with spin–orbit coupling rest on a further run, with no atom moved and the spins started along c. All the others leave it out.", "Nearly all the compounds of Cm from which the hull is built are copies of like elements' compounds, so a missing competing phase is likelier than usual.", "The fillings of the 5f orbitals in these states weren't compared, so some of the difference between them may not be a coupling of the spins.", "The ground state's two gaps alone don't show whether spin–orbit coupling has inverted the bands.", "With spin–orbit coupling a gap in r²SCAN is usually too narrow, unless the bands are inverted, so it needn't be nearer the real one than the gap without.", "The magnetic orders were compared without spin–orbit coupling, which is strong on Ru, and can change which is lowest."], "caution": "Some of these results are doubtful; see the notes after them.", "values": {"magnetic_order": "ferrimagnetic", "kind_of_order_is_decided_in_this_method": true, "net_moment_μB_per_formula_unit": 4.0, "magnetisation_T": 0.33, "site_moments_μB": {"Cm": 6.17, "Ru": -1.54, "O1": -0.1, "O2": -0.11, "O3": -0.1}, "with_spin_orbit": {"sizes_of_spin_moments_μB": {"Cm": 5.95, "Ru": 1.51}, "net_spin_moment_μB_per_formula_unit": 3.83}, "without_it_on_the_same_k_points": {"sizes_of_spin_moments_μB": {"Cm": 6.17, "Ru": 1.54}, "net_spin_moment_μB_per_formula_unit": 4.0}, "list_of_orders": [{"order": "the ground state's order (spins opposed in all of the Cm–Ru pairs at 4.15 Å, none of the Cm–Cm pairs at 5.82 Å and none at 5.84 Å)", "energy_meV_per_magnetic_atom": -115}, {"order": "spins opposed in 5/6 of the Cm–Ru pairs at 4.15 Å, none of the Cm–Cm pairs at 5.82 Å and half at 5.84 Å", "energy_meV_per_magnetic_atom": -104}, {"order": "spins opposed in 2/3 of the Cm–Ru pairs at 4.15 Å, none of the Cm–Cm pairs at 5.82 Å and half at 5.84 Å", "energy_meV_per_magnetic_atom": -92}, {"order": "parallel spins", "energy_meV_per_magnetic_atom": 0}]}, "structure": {"cell": {"a": 5.81, "b": 5.888, "c": 10.049, "beta": 124.82}, "sites": [["Sr", "4e", 0.2609, 0.0405, 0.7509], ["Cm", "2a", 0, 0, 0], ["Ru", "2d", 0.5, 0, 0.5], ["O", "4e", 0.1885, 0.0228, 0.27], ["O", "4e", 0.2726, 0.6931, 0.0422], ["O", "4e", 0.3556, 0.2287, 0.0446]], "relaxed_in": "r²SCAN", "starting_structure": "a guess, made by putting other elements into another crystal's structure, with its cell estimated from like compounds, by learned potentials and a fit to DFT's volumes"}, "ground_state": {"method": "r²SCAN", "program": "dft", "energy_above_hull_meV_per_atom": 0}, "notes_on_the_results": {"notes": ["By their coarse meshes of k-points, the list's energies can be several meV off.", "Spins are opposed in all of the Cm–Ru pairs at 4.13 Å and in none of the Cm–Cm pairs at 5.82 Å. The pairs that O bridges at over 140° are Cm–O–Ru at 4.13 Å (153 to 154°), all opposed.", "This is the lowest state found from 20 collinear starts. The list's distances and energies, per Cm or Ru atom, are from rougher runs with fewer k-points, on the structure relaxed from parallel spins. With the two compared states relaxed and with the full k-points, this state lies 125 meV per Cm or Ru atom below parallel spins. The list leaves out further states, from −91 up.", "Without a U, the gap in r²SCAN of a compound with moments on an open d shell can be several times too narrow."]}}